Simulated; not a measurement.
{"material": "Pnma Co₂Si(100) on P4₂/mnm PbO₂(110)", "family": "metals on semiconductors and insulators", "design": {"substrate": "PbO2", "film": "Co2Si", "fit": 1}, "method": "Our DFT code. r²SCAN+rVV10 with PAW at 480 eV and a dipole correction, on two stoichiometric slabs that meet at one interface, in vacuum. A metal's slab is about 12 Å thick, and another's about 18 to 22 Å, or less in the densest crystals. The learned potential PET-MAD, with D3, thins the strained film, relaxes each slab's far face, and searches the placings of a few stored endings. It moves a magnetic metal, and some other magnets, only as a whole, and those thin as a usual metal does. For up to three pairs of endings, DFT then relaxes up to 6 Å on each side of the interface, with the rest of the film rigid, and the same atoms of each slab alone. The values are those of the pair with the highest work of separation less the cost of its two cuts, which is the potential's less what the bare slabs gain in DFT. Band edges are the unstrained bulk crystals' in HSE06, plus spin–orbit shifts from r²SCAN in VASP where an element is as heavy as Cu (in a magnet, only with Se, Br, Te or I). They are lined up by the atoms' potentials in each slab's middle, and followed to the interface along any field there. Where a metal's carriers enter r²SCAN's own bands, they are read just behind the relaxed atoms. The crystals were relaxed once beforehand in VASP's r²SCAN+rVV10, and PET-MAD ranked their faces.", "check_against_measurements": {"summary": "The barriers were compared with published measurements on 249 pairs, whatever face was measured and with a pair's two barriers related by its measured gap, and were 0.45 eV off for electrons and 0.53 for holes (root mean square), with the largest misses on wide gaps. Their differences between two substrates under one metal beat predicting none, though for electrons only narrowly without the gaps of over 5 eV, but those between two metals on one substrate didn't: they were 0.44 eV off against 0.38, though 70% of those measured at 0.2 eV or more had the right sign. The works were compared with those of 62 pairs, mostly from liquid drops on ceramics or glass and then raised by 28% (the median by which the solid metals' calculated surface energies exceed their liquids' measured surface tensions), and were 0.76 J/m² too high on average, most of all on nitrides, SiC and diamond, and their differences were worse than predicting none (1.04 against 0.54 J/m²). The dipole is unchecked. Where two metals' barriers were calculated to differ by 0.65 eV or more, the measured difference was typically a third of that, so a ranking of metals is the calculation's, and may not hold in real contacts. The 25 electron barriers that were calculated at 0.6 eV or less, with 1.5 eV or more for holes, were 0.5 eV too low on average. About a fifth of the library was added after this comparison: most of its magnets, ordered alloys and semimetals, every crystal of over 24 atoms, and those with Pr, Nd or a noble gas. Eleven electron barriers with those metals, seven of them Cr's, were then 0.77 eV off, or 0.43 without Cr on BN, which was 2.2 eV too low. Three more were stopped unfinished.", "properties": {"electron barrier": {"bar": "missed, with an error in a change of substrate of 0.63 eV, against a bar of 0.40 and 1.31 for predicting no change", "least_change_taken_as_resolved": "0.65 eV"}, "hole barrier": {"bar": "missed, with an error in a change of substrate of 0.80 eV, against a bar of 0.40 and 1.71 for predicting no change", "least_change_taken_as_resolved": "0.8 eV"}}, "failed": {"a barrier's change between two metals on one substrate": "an error of 0.44 eV, against a bar of 0.40 and 0.38 for predicting no change", "work of separation": "an error in a change of 1.04 J/m², against a bar of 0.45 and 0.54 for predicting no change"}}, "known_limit": "Against measurements of liquid metals on crystals with a gap, this method's works of separation did worse than predicting no change. They are those of ideal, clean faces, and can be many times the measured ones, above all on diamond, SiC and nitrides.", "no_result": "PbO₂ has no gap in HSE06 with spin–orbit coupling.", "run_times": ["r²SCAN+rVV10 potentials and edges of a bulk crystal in our DFT code (6 atoms): 19 s on 16 vCPUs (Intel Xeon).", "HSE06 band edges of a bulk crystal in our DFT code (6 atoms): 9 s on 16 vCPUs (AMD EPYC).", "structure search with the learned potential PET-MAD and D3 (144 atoms): 589 s on 16 vCPUs (AMD EPYC)."]}